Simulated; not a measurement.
{"material": "P4/nmm NdSF(001) on P-43m Cu₃VSe₄(100)", "family": "junctions of semiconductors and insulators", "design": {"substrate": "Cu3VSe4", "film": "NdSF", "fit": 1}, "method": "One abrupt interface between two stoichiometric slabs in vacuum, at 0 K, with the film strained to the substrate. Indices are on the axes of each space group's standard setting. Each crystal was relaxed beforehand in r²SCAN+rVV10 in VASP. The learned potential PET-MAD ranked its faces and endings, and with D3 chose the arrangement, and but for magnetic metals and some other magnets set the film's thinning and inner displacements and each slab's far face, which DFT holds as they are. r²SCAN+rVV10 in our DFT code (PAW, 480 eV, dipole correction) relaxed up to 6 Å on each side of the interface, and the same atoms of each slab alone, for up to three pairs of endings. The values are those of the pair with the highest work of separation less the cost of its two cuts, which is the potential's less what the bare slabs gain in DFT. That pair's bare substrate is then looked up in a table, made once beforehand, of the slabs that this library's calculations relaxed for the same cut of that face. The lowest in the same cell and on the same k-mesh is taken, unless one on another mesh, or in a smaller cell that tiles this one, is clearly lower. Any with more paired anions is passed over. The table's slab is run as it stands, in this cell and on this k-mesh, and here it's 0.22 J/m² lower than the search's own. So the work of separation, the substrate's bare levels and the dipole are that slab's. The bare film is the search's own, and may not be its lowest. The field that carries the joined cell's band edges to the interface is still fitted with the search's own slab. Band edges are those of the unstrained bulk crystals in HSE06, plus any spin–orbit shift, lined up by the atoms' potentials in each slab's middle, and followed to the interface along any field there. The spin–orbit shifts of Cu₃VSe₄ and NdSF are from r²SCAN in VASP.", "check_against_measurements": {"summary": "The valence offsets were compared with published measurements on 103 pairs, whatever face was measured, and the conduction offsets on 40, many of them derived from measured gaps. They were 0.91 and 0.93 eV off (root mean square). Half of the valence offsets were within 0.38 eV, but 19 missed by over 1 eV, and the worst by 3.9 eV. Sorted afterwards, those with a face that is said to be made neutral by a partly filled plane, or with a warning of a field, did no better than predicting no change, and those with a gap of over 6 eV were about 1.2 eV off. The work and the dipole are unchecked. About a fifth of the library was added after this comparison: most of its magnets, ordered alloys and semimetals, every crystal of over 24 atoms, and those with Pr, Nd or a noble gas.", "properties": {"valence offset": {"bar": "missed, with a mean error in a change of 0.92 eV, against a bar of 0.35 and 1.76 for predicting no change", "least_change_taken_as_resolved": "0.95 eV"}, "conduction offset": {"bar": "missed, with a mean error in a change of 0.70 eV, against a bar of 0.35 and 1.42 for predicting no change", "least_change_taken_as_resolved": "0.95 eV"}}}, "warnings": ["The 4f electrons of Nd are held in the core, as for a trivalent atom, by pslibrary's PAW files with an added f projector that was set by agreement with VASP.", "In real NdSF, 4f levels can lie inside this gap, which may then be narrower, and neither code has them.", "Nothing tests how far the two crystals would react in time, or whether this interface could be grown. Other faces, endings or oxygen contents can give very different values."], "caution": "Some of these results are doubtful; see the notes after them.", "substrate": {"formula": "Cu3VSe4", "space_group": "P-43m", "lattice_lengths_A": [5.546, 5.546, 5.546], "face": "(100)", "cells_in_the_ending": 2, "outer_planes_before_relaxing": "Cu, Se₄ at 1.4 Å, Cu₄V₂ at 2.8 Å", "on_the_relaxed_bare_face": "each element's outermost atom lies at a depth of 0.0 Å for Se, 1.3 Å for Cu and 1.4 Å for V", "hse06_gap_eV": 1.7, "r2scan_rvv10_gap_without_spin_orbit_coupling_eV": 0.99, "spin_orbit_coupling_included": true, "bare_ionisation_energy_eV": 5.93, "bare_electron_affinity_eV": 4.24}, "film": {"formula": "NdSF", "space_group": "P4/nmm", "lattice_lengths_A": [3.932, 3.932, 6.899], "face": "(001)", "cells_in_the_ending": 1, "outer_planes_before_relaxing": "S, Nd at 0.9 Å, F₂ at 2.4 Å", "on_the_relaxed_bare_face": "each element's outermost atom lies at a depth of 0.0 Å for S, 0.9 Å for Nd and 2.5 Å for F", "note": "The lattice lengths are the unstrained crystal's, and the bare levels the strained film's.", "hse06_gap_eV": 2.05, "r2scan_rvv10_gap_without_spin_orbit_coupling_eV": 1.61, "spin_orbit_coupling_included": true, "bare_ionisation_energy_eV": 6.93, "bare_electron_affinity_eV": 4.88}, "fit": "4 cells of NdSF(001) on 2 of Cu₃VSe₄(100), with [010] along [011], in 61.5 Å² and 136 atoms; the film is strained by −0.3% and −0.3% in the plane and +0.4% along its normal", "values": {"valence_offset_eV": -1.19, "conduction_offset_eV": -0.84, "work_of_separation_J_per_m2": 0.69, "shortest_distance_across_A": 2.32, "interface_dipole_eV": -0.2, "alignment": "staggered (type II), with the lower conduction edge in NdSF and the higher valence edge in Cu₃VSe₄"}, "standard_errors": {}, "definitions": {"valence_offset_eV": "The film's valence edge less the substrate's.", "conduction_offset_eV": "The film's conduction edge less the substrate's.", "work_of_separation_J_per_m2": "The energy to part the interface into two relaxed slabs, with the film still strained.", "shortest_distance_across_A": "The shortest distance between an atom of the substrate and one of the film.", "interface_dipole_eV": "How far joining raises the film's levels against the substrate's, from where a common vacuum level puts them."}, "search": ["the learned potential PET-MAD, with D3's dispersion, relaxed 32 placings, and has a work of separation of 0.94 J/m² for this one, against its own bare slabs", "Cu₃VSe₄(100) is made neutral by a partly filled outer plane, and ends, before relaxing and in 2 cells of its face, in Cu, Se₄ at 1.4 Å, Cu₄V₂ at 2.8 Å", "NdSF ends, before relaxing and in one cell of its face, in S, Nd at 0.9 Å, F₂ at 2.4 Å", "the potential has no spin, and was given La in place of Nd"], "other_endings": [], "bonding": "shortest distance across 2.32 Å (S–Cu, the film's atom first); contacts within 1.17 times their covalent radii and 0.7 Å of both atoms' shortest: S–Cu 3.3 per nm² at 2.32 Å, Nd–Se 6.5 per nm² at 3.37–3.67 Å", "structure": {"cell_A": [[5.546, 5.546, 0.0], [-5.546, 5.546, 0.0], [0.0, 0.0, 56.0]], "symbols": "Cu Se Se Se Se Cu Cu V Cu Cu V Se Se Se Se Cu Cu Se Se Se Se Cu Cu V Cu Cu V Se Se Se Se Cu Cu Se Se Se Se Cu Cu V Cu Cu V Se Se Se Se Cu Cu Se Se Se Se Cu Cu V Cu Cu V Se Se Se Se Cu S Nd F F Nd S S Nd F F Nd S S Nd F F Nd S S Nd F F Nd S S Nd F F Nd S S Nd F F Nd S S Nd F F Nd S S Nd F F Nd S S Nd F F Nd S S Nd F F Nd S S Nd F F Nd S S Nd F F Nd S", "substrate_atoms": 64, "positions_from_the_learned_potential_A": [[2.76, 2.77, 6.8], [-1.39, 9.7, 7.95], [1.38, 1.38, 7.95], [-1.47, 4.08, 7.89], [1.46, 7.0, 7.89], [0.02, 8.27, 9.28], [2.73, 5.56, 9.28], [-2.78, 8.31, 9.34], [-0.02, 2.81, 9.29], [-2.74, 5.52, 9.28], [2.77, 8.31, 9.26], [1.41, 4.13, 10.66], [-1.42, 6.96, 10.66], [1.41, 9.67, 10.64], [4.13, 6.96, 10.64], [2.77, 2.77, 12.07], [-2.77, 2.77, 12.07], [4.13, 4.13, 13.48], [-4.13, 6.96, 13.48], [-1.42, 4.13, 13.48], [1.42, 6.96, 13.48], [-0.0, 8.32, 14.84], [2.77, 5.55, 14.84], [2.77, 2.77, 14.84], [-0.0, 2.77, 14.84], [-2.77, 5.55, 14.84], [-2.77, 2.77, 14.84], [1.42, 4.13, 16.2], [-1.42, 6.96, 16.2], [1.42, 9.68, 16.2], [-1.42, 1.42, 16.2], [2.77, 2.77, 17.61], [-2.77, 2.77, 17.61], [4.13, 4.13, 19.03], [-4.13, 6.96, 19.03], [-1.42, 4.13, 19.03], [1.42, 6.96, 19.03], [-0.0, 8.32, 20.39], [2.77, 5.55, 20.39], [2.77, 2.77, 20.39], [-0.0, 2.77, 20.39], [-2.77, 5.55, 20.39], [-2.77, 2.77, 20.39], [1.42, 4.13, 21.74], [-1.42, 6.96, 21.74], [1.42, 9.68, 21.74], [-1.42, 1.42, 21.74], [-2.76, 8.33, 23.17], [-2.76, 2.78, 23.15], [-1.41, 9.68, 24.6], [-4.11, 6.98, 24.6], [-1.39, 4.15, 24.55], [1.42, 6.96, 24.55], [-0.0, 8.28, 25.95], [2.74, 5.54, 25.94], [-2.76, 8.33, 25.97], [0.03, 2.83, 25.94], [-2.7, 5.58, 25.94], [-2.76, 2.78, 25.87], [1.47, 4.1, 27.35], [-1.44, 7.01, 27.35], [-4.13, 4.16, 27.23], [-1.38, 1.41, 27.23], [-2.75, 2.79, 28.56], [-1.37, 6.95, 49.2], [-1.37, 9.71, 48.24], [-2.75, 8.33, 46.58], [0.02, 8.33, 46.58], [-1.37, 6.95, 44.93], [-1.37, 9.72, 44.03], [-1.37, 6.95, 41.98], [-1.37, 9.72, 41.12], [-2.76, 8.34, 39.54], [0.02, 8.33, 39.54], [-1.37, 6.95, 37.96], [-1.37, 9.72, 37.1], [-1.37, 6.95, 35.05], [-1.38, 9.71, 34.16], [-2.76, 8.33, 32.49], [0.01, 8.32, 32.51], [-1.39, 6.97, 30.78], [4.19, 4.19, 29.94], [-4.14, 4.17, 49.2], [-4.14, 6.94, 48.24], [-5.53, 5.56, 46.58], [-2.75, 5.56, 46.58], [-4.15, 4.17, 44.93], [-4.14, 6.95, 44.03], [-4.14, 4.18, 41.98], [-4.14, 6.95, 41.12], [-5.53, 5.56, 39.54], [-2.76, 5.56, 39.54], [-4.14, 4.17, 37.96], [-4.14, 6.95, 37.1], [-4.14, 4.18, 35.05], [-4.13, 6.95, 34.16], [-5.53, 5.56, 32.57], [-2.74, 5.57, 32.51], [-4.17, 4.2, 30.94], [1.39, 1.39, 29.95], [1.41, 4.17, 49.2], [1.4, 6.94, 48.24], [0.02, 5.56, 46.58], [2.79, 5.56, 46.58], [1.4, 4.17, 44.93], [1.4, 6.95, 44.03], [1.4, 4.18, 41.98], [1.4, 6.95, 41.12], [0.02, 5.56, 39.54], [2.79, 5.56, 39.54], [1.4, 4.17, 37.96], [1.4, 6.95, 37.1], [1.4, 4.18, 35.05], [1.4, 6.94, 34.15], [0.02, 5.56, 32.43], [2.77, 5.55, 32.51], [1.43, 4.16, 30.79], [1.45, 7.0, 29.9], [-1.37, 1.4, 49.2], [-1.37, 4.17, 48.24], [-2.75, 2.78, 46.58], [0.02, 2.78, 46.58], [-1.37, 1.4, 44.93], [-1.37, 4.17, 44.03], [-1.37, 1.4, 41.98], [-1.37, 4.18, 41.12], [-2.76, 2.79, 39.54], [0.02, 2.79, 39.54], [-1.37, 1.4, 37.96], [-1.37, 4.17, 37.1], [-1.37, 1.4, 35.05], [-1.36, 4.18, 34.15], [-2.75, 2.79, 32.53], [0.03, 2.8, 32.51], [-1.34, 1.38, 30.93], [-1.42, 4.13, 29.9]], "relaxed_positions_A": [[2.76, 2.77, 6.8], [-1.39, 9.7, 7.95], [1.38, 1.38, 7.95], [-1.47, 4.08, 7.89], [1.46, 7.0, 7.89], [0.02, 8.27, 9.28], [2.73, 5.56, 9.28], [-2.78, 8.31, 9.34], [-0.02, 2.81, 9.29], [-2.74, 5.52, 9.28], [2.77, 8.31, 9.26], [1.41, 4.13, 10.66], [-1.42, 6.96, 10.66], [1.41, 9.67, 10.64], [4.13, 6.96, 10.64], [2.77, 2.77, 12.07], [-2.77, 2.77, 12.07], [4.13, 4.13, 13.48], [-4.13, 6.96, 13.48], [-1.42, 4.13, 13.48], [1.42, 6.96, 13.48], [0.0, 8.32, 14.84], [2.77, 5.55, 14.84], [2.77, 2.77, 14.84], [0.0, 2.77, 14.84], [-2.77, 5.55, 14.84], [-2.77, 2.77, 14.84], [1.42, 4.13, 16.2], [-1.42, 6.96, 16.2], [1.42, 9.68, 16.2], [-1.42, 1.42, 16.2], [2.77, 2.77, 17.61], [-2.77, 2.77, 17.61], [4.13, 4.13, 19.03], [-4.13, 6.96, 19.03], [-1.42, 4.13, 19.03], [1.42, 6.96, 19.03], [0.0, 8.32, 20.39], [2.77, 5.55, 20.39], [2.77, 2.77, 20.39], [0.0, 2.77, 20.39], [-2.77, 5.55, 20.39], [-2.77, 2.77, 20.39], [1.42, 4.13, 21.74], [-1.42, 6.96, 21.74], [1.42, 9.68, 21.74], [-1.42, 1.42, 21.74], [-2.77, 8.33, 23.18], [-2.77, 2.78, 23.15], [-1.41, 9.68, 24.62], [-4.11, 6.98, 24.62], [-1.4, 4.15, 24.56], [1.42, 6.96, 24.57], [-0.01, 8.28, 25.97], [2.73, 5.53, 25.97], [-2.76, 8.33, 26.0], [0.03, 2.84, 25.97], [-2.71, 5.58, 25.97], [-2.76, 2.78, 25.89], [1.47, 4.1, 27.38], [-1.44, 7.01, 27.38], [-4.13, 4.15, 27.24], [-1.4, 1.42, 27.24], [-2.76, 2.79, 28.58], [-1.37, 6.94, 48.99], [-1.37, 9.71, 48.03], [-2.75, 8.33, 46.37], [0.02, 8.33, 46.37], [-1.37, 6.94, 44.72], [-1.37, 9.72, 43.82], [-1.37, 6.95, 41.77], [-1.37, 9.72, 40.91], [-2.76, 8.33, 39.33], [0.01, 8.33, 39.33], [-1.37, 6.94, 37.76], [-1.37, 9.72, 36.9], [-1.37, 6.95, 34.85], [-1.38, 9.71, 33.99], [-2.76, 8.33, 32.39], [0.0, 8.32, 32.42], [-1.4, 6.97, 30.75], [4.2, 4.19, 29.94], [-4.14, 4.17, 48.99], [-4.14, 6.94, 48.03], [-5.53, 5.55, 46.37], [-2.75, 5.55, 46.37], [-4.15, 4.17, 44.72], [-4.14, 6.94, 43.82], [-4.14, 4.17, 41.77], [-4.15, 6.95, 40.91], [-5.53, 5.56, 39.33], [-2.76, 5.56, 39.33], [-4.15, 4.17, 37.76], [-4.14, 6.94, 36.9], [-4.14, 4.17, 34.85], [-4.14, 6.95, 33.99], [-5.53, 5.56, 32.47], [-2.74, 5.57, 32.42], [-4.17, 4.2, 30.91], [1.38, 1.38, 29.94], [1.41, 4.17, 48.99], [1.4, 6.94, 48.03], [0.02, 5.55, 46.37], [2.79, 5.55, 46.37], [1.4, 4.17, 44.72], [1.4, 6.94, 43.82], [1.4, 4.17, 41.77], [1.4, 6.95, 40.91], [0.01, 5.56, 39.33], [2.79, 5.56, 39.33], [1.4, 4.17, 37.76], [1.4, 6.94, 36.9], [1.4, 4.17, 34.85], [1.4, 6.94, 33.98], [0.02, 5.56, 32.33], [2.77, 5.54, 32.42], [1.43, 4.15, 30.76], [1.44, 6.99, 29.91], [-1.37, 1.4, 48.99], [-1.37, 4.16, 48.03], [-2.75, 2.78, 46.37], [0.02, 2.78, 46.37], [-1.37, 1.4, 44.72], [-1.37, 4.17, 43.82], [-1.37, 1.4, 41.77], [-1.37, 4.17, 40.91], [-2.76, 2.79, 39.33], [0.01, 2.78, 39.33], [-1.37, 1.4, 37.76], [-1.37, 4.17, 36.9], [-1.37, 1.4, 34.85], [-1.36, 4.18, 33.98], [-2.76, 2.79, 32.43], [0.03, 2.8, 32.42], [-1.35, 1.37, 30.91], [-1.41, 4.13, 29.91]], "largest_force_eV_per_A": 0.02}, "notes_on_the_results": {"warnings": ["Cu₃VSe₄'s bare levels, and so the dipole, are those of its partly filled plane, and may be far from a real surface's. So may the line-up, where the crystals hardly bond.", "Alone, the slab of Cu₃VSe₄ has rearranged, moving an atom of Cu by 3.9 Å. Its bare levels are that slab's, and the work is measured against it.", "The method joins the film to the table's slab again only where under 0.5 J/m² of work is left, so this joined cell is the search's own, and may not be the lowest. A lower one would have a higher work, and could have another line-up and dipole.", "The comparison with measurements had each search's own bare slabs and joined cell, so it doesn't test a work that is found this way."]}, "run_times": ["structure search with the learned potential PET-MAD and D3 (136 atoms): 211 s on 16 vCPUs (AMD EPYC).", "r²SCAN+rVV10 potentials and edges of a bulk crystal in our DFT code, 2 runs (6 to 8 atoms): 4 to 6 s each on 16 vCPUs (AMD EPYC, Intel Xeon).", "HSE06 band edges of a bulk crystal in our DFT code (8 atoms): 11 s on 16 vCPUs (Intel Xeon).", "HSE06 band edges of a bulk crystal in our DFT code (6 atoms): 16 s on 16 vCPUs (AMD EPYC).", "r²SCAN+rVV10 relaxation of a slab in our DFT code, 3 runs (64 to 136 atoms): 81 to 869 s each on 16 vCPUs (Intel Xeon).", "r²SCAN+rVV10 single point of a slab in our DFT code, 3 runs (64 to 136 atoms): 44 to 1,213 s each on 16 vCPUs (Intel Xeon).", "r²SCAN+rVV10 single point of the table's slab in our DFT code (64 atoms): 89 s on 16 vCPUs (AMD EPYC).", "HSE06 band edges of Cu₃VSe₄, at listed points and over the zone, in our DFT code (8 atoms): 19 s on 16 vCPUs (AMD EPYC).", "HSE06 band edges of NdSF, at listed points and over the zone, in our DFT code (6 atoms): 10 s on 16 vCPUs (AMD EPYC)."]}